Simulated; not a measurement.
{"formula": "Ra2CdO2Cl2", "space_group": "C2/m", "property": "effective masses", "method": {"name": "r²SCAN+rVV10 without spin–orbit coupling or phonons, as the bare bands' conductivity masses, averaged over each edge's carriers at 300 K", "program": "The DFT code and BoltzTraP2 26.3.1"}, "notes": ["A carrier's mass is the harmonic mean over directions.", "The distance to the next band is the least at one k-point, among the states within 0.1 eV of the edge.", "Spin–orbit coupling on its heavy atoms can change the masses markedly.", "Coordinates of k are in the reciprocal axes of the conventional cell.", "The remaining notes are on the crystal's structure and ground state.", "Nearly all the compounds of Ra from which the hull is built are copies of like elements' compounds, so a missing competing phase is likelier than usual.", "The gap in r²SCAN+rVV10 is typically 20 to 30% too narrow, by our tests."], "caution": "Some of these results are doubtful; see the notes after them.", "structure": {"cell": {"a": 12.358, "b": 4.261, "c": 7.819, "beta": 120.85}, "sites": [["Ra", "4i", 0.1905, 0, 0.7403], ["Cd", "2a", 0, 0, 0], ["O", "4i", 0.1812, 0, 0.0716], ["Cl", "4i", 0.4394, 0, 0.6684]], "relaxed_in": "r²SCAN+rVV10", "starting_structure": "a guess, made by putting other elements into another crystal's structure, with its cell estimated from like compounds, by learned potentials and a fit to DFT's volumes"}, "values": {"electron_mass_mₑ": 0.39, "electron_masses_by_direction_mₑ": {"along b": 0.37, "along c": 0.39, "normal to the bc plane": 0.42}, "electron_density_of_states_mass_mₑ": 0.38, "effective_density_of_conduction_states_at_300_K_per_cm3": 5.9e+18, "conduction_bottom_at": "Γ", "distance_to_the_next_conduction_band_eV": 1.61, "hole_mass_mₑ": 4.7, "hole_masses_by_direction_mₑ": {"along b": 3.4, "at 13° from the normal to the bc plane": 3.8, "at 13° from c": 11}, "hole_density_of_states_mass_mₑ": 9.8, "effective_density_of_valence_states_at_300_K_per_cm3": 7.8e+20, "valence_top_at": "zone-boundary point k = (0.5, 0.5, 0)", "distance_to_the_next_valence_band_eV": 0.01}, "ground_state": {"method": "r²SCAN+rVV10", "program": "dft", "energy_above_hull_meV_per_atom": 23, "magnetic_order": "none"}, "notes_on_the_results": {"on_the_method": {"known_error": "We have no test on bands as narrow as its holes', whose masses depend strongly on the functional, and whose real carriers often hop as small polarons, while in our tests the electrons' masses of 12 semiconductors were 8% off HSE06's."}}, "run_times": {"this_property": ["r²SCAN+rVV10 single point with band energies (7 atoms, 60 k-points, bands at 85 k-points): 38 s on 4 vCPUs (Intel Xeon).", "r²SCAN+rVV10 single point with band energies, 4 runs (7 atoms, 60 k-points): from 11 s to 27 s (both of those: bands at 320 k-points) on 16 vCPUs (Intel Xeon), summing to 72 s.", "BoltzTraP2, band interpolation and Boltzmann transport (7 atoms, 5 bands, 599 irreducible k-points): 8 s on 4 vCPUs (AMD EPYC).", "Together these used 22 vCPU-minutes."]}}